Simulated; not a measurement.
{"formula": "La4Ir2Au", "space_group": "Pnma", "property": "Bader charges", "method": {"name": "r²SCAN, with Bader's analysis of the density", "program": "our DFT code", "known_error": "In our tests on over 100 crystals, our DFT code's and VASP's mean charges of an element differed by 0.01 e in the median, and by about 0.3 e at most, in perchlorates, where our DFT code's match a calculation with all the electrons."}, "notes": ["Sites are numbered by element in the order of the structure's list, and are given only where an element's atoms differ by 0.05 e or more.", "A Bader charge is not an oxidation state: in a salt it's usually smaller, and in an alloy it also counts how the atoms share the space.", "Our own script averages the atoms' charges, and gives any maximum of the density on a bond between two like atoms of a non-metal or metalloid to those atoms.", "Electrons between the atoms, as in an electride, count as an atom's unless the density has a maximum there.", "The values leave out spin–orbit coupling."], "structure": {"cell": {"a": 12.629, "b": 4.281, "c": 15.09}, "sites": [["La", "4c", 0.0148, 0.25, 0.2124], ["La", "4c", 0.1317, 0.25, 0.9765], ["La", "4c", 0.2131, 0.25, 0.6716], ["La", "4c", 0.4198, 0.25, 0.9225], ["Ir", "4c", 0.4219, 0.25, 0.6002], ["Ir", "4c", 0.4269, 0.25, 0.1112], ["Au", "4c", 0.2555, 0.25, 0.3364]], "relaxed_in": "r²SCAN", "starting_structure": "a guess, made by putting other elements into another crystal's structure, and relaxing or resizing it with learned potentials"}, "values": {"mean_charges_e": {"La": 1.35, "Ir": -1.97, "Au": -1.48}, "charges_of_unlike_sites_e": {"La1": 1.32, "La2": 1.37, "La3": 1.4, "La4": 1.33}, "mean_basin_volumes_Å3": {"La": 24.7, "Ir": 33.9, "Au": 37.5}}, "ground_state": {"method": "r²SCAN", "program": "our DFT code", "energy_above_hull_meV_per_atom": 0, "magnetic_order": "none"}, "run_times": {"this_property": ["Our DFT code, r²SCAN single point with Bader charges (28 atoms, 108 k-points): 72 s on 16 vCPUs (Intel Xeon)."]}}